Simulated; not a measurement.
{"formula": "Fr2RuBr6", "space_group": "Fm-3m", "property": "magnetic ground state among collinear orders", "method": {"name": "r²SCAN+rVV10", "program": "dft", "known_error": "On insulators without a U in our tests, it told rightly whether a magnet has a net moment or is an antiferromagnet in 124 of 135, missed measured ordered moments by 0.4 μB on average, and gave an order to 9 of 22 that really have none."}, "notes": ["The moments are spins alone, and a site's is that within a sphere whose radius is about 0.4 of its atom's shortest bond. That holds only a third to three quarters of a 4d or 5d ion's spin.", "Nearly all the compounds of Fr from which the hull is built are copies of like elements' compounds, so a missing competing phase is likelier than usual.", "Without a U, the gap in r²SCAN+rVV10 of a compound with moments on an open d shell can be several times too narrow."], "caution": "Some of these results are doubtful; see the notes after them.", "structure": {"cell": {"a": 10.703}, "sites": [["Fr", "8c", 0.25, 0.25, 0.25], ["Ru", "4a", 0, 0, 0], ["Br", "24e", 0.2337, 0, 0]], "relaxed_in": "r²SCAN+rVV10", "starting_structure": "a guess, made by putting other elements into another crystal's structure, with its cell estimated from like compounds, by learned potentials and a fit to DFT's volumes"}, "values": {"magnetic_order": "ferromagnetic", "kind_of_order_is_decided_in_this_method": false, "net_moment_μB_per_formula_unit": 2.0, "magnetisation_T": 0.076, "site_moments_μB": {"Ru": 1.42, "Br": 0.04}, "list_of_orders_from_another_structure_or_filling": [{"order": "spins opposed in half of the Ru–Ru pairs at 7.57 Å", "energy_meV_per_magnetic_atom": -79}, {"order": "spins opposed in 2/3 of the Ru–Ru pairs at 7.57 Å", "energy_meV_per_magnetic_atom": -76}, {"order": "parallel spins", "energy_meV_per_magnetic_atom": 0}]}, "ground_state": {"method": "r²SCAN+rVV10", "program": "dft", "energy_above_hull_meV_per_atom": 0}, "notes_on_the_results": {"notes": ["Opposed spins lay about as low or lower in the rougher runs, and that order may not have been relaxed in the structure by which parallel spins then gained, so the kind of order isn't decided.", "By their coarse meshes of k-points, the list's energies can be several meV off.", "The runs in the list of orders had another structure, spin state or filling of the orbitals than the ground state, so their energies don't measure the coupling of its spins.", "This is the lowest state found from 11 collinear starts. The list's distances and energies, per Ru, are from rougher runs with fewer k-points, on one structure close to the final one. With the two compared states relaxed and with the full k-points, the best other state (spins opposed in 2/3 of the pairs at 7.57 Å) lies 16.5 meV per Ru higher. In the list, the state at 0 is a metal.", "Parallel spins gain 107 meV per Ru on leaving the crystal's symmetry, under which the electrons share a degenerate level's orbitals equally. That comes from filling some of those orbitals rather than others, together with the distortion, and mostly from the filling if the atoms hardly move.", "Its bands and formation energy have no values with spin–orbit coupling, since the further runs for that didn't find the crystal's gap again, even without the coupling.", "The sizes of their spin moments in μB with the coupling, and in brackets without it, are: Ru 1.41 (1.39), net 1.98 (2.00) per formula unit.", "The ground state leaves out spin–orbit coupling, which is strong on Ru, and can change or remove the moments, and with them the order and any gap."]}}